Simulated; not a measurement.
{"series": "Adsorption of MoO2Cl2 on amorphous HfO₂", "what_changes": "how the surface is ended", "about": "These values are gathered from the members' own records, and the series may have further members that aren't given here. A pair of members is compared in the methods that have both. The methods disagree on it if two put it in opposite orders, each by more than any stated margin, and it's otherwise too close to tell if one is within that margin. Signs are counted likewise. A percentage is null where the mean size is within the margin. Agreement between methods doesn't show that they're right.", "quantities": [{"quantity": "adsorption energy, in eV", "methods_and_checks": ["Plane-wave PAW DFT, with one adsorbate in a periodic slab's cell. A learned potential proposed the poses, r²SCAN+rVV10 relaxed the best, and the other functionals took its lowest structure, which they relaxed again on metals and left as it was elsewhere, so another form may be lower in them. Each value is for the lowest structure found in which the adsorbate stays whole, counted from the clean slab and the free adsorbate, and is negative for binding. A member that reacted in every start, or in effect in its lowest structure, is missing. Reactions weren't searched for and no barrier was calculated, so a member with no remark on a lower product may be only metastable too. Members can also differ in their cell, as each one's coverage shows, and unlike surfaces in their slab's thickness and in how fully they're ended."], "members": [{"member": "bare amorphous HfO₂", "note": "0.8 per nm²; Mo bonded to the surface's O at 1.87 Å; its class is unchecked against measurements", "r²SCAN+rVV10": -3.08, "rev-vdW-DF2": -2.63, "RPBE-D3": -2.38, "HSE06-D3": -3.23, "ωB97M-V": -3.08}, {"member": "amorphous HfO₂ with 6.7 F per nm²", "note": "0.8 per nm²; O bonded to the surface's Hf at 2.28 Å, reaching below the outermost atoms; counted from a metastable form of the clean slab; the search also met a lower product of a reaction, at -1.67 eV in r²SCAN+rVV10; its class is unchecked against measurements", "r²SCAN+rVV10": -1.47, "rev-vdW-DF2": -1.12, "RPBE-D3": -0.9, "HSE06-D3": -1.45, "ωB97M-V": -1.29}, {"member": "amorphous HfO₂ with 6.7 OH per nm²", "note": "0.8 per nm²; O bonded to the surface's Hf at 2.21 Å, hydrogen-bonded, reaching below the outermost atoms; its class is unchecked against measurements", "r²SCAN+rVV10": -1.93, "rev-vdW-DF2": -1.51, "RPBE-D3": -1.18, "HSE06-D3": -1.88, "ωB97M-V": -1.87}], "agreement": {"margin": 0.05, "all methods": {"on_each_member's_sign": {"agree": 3, "disagree": 0}, "on_each_pair's_order": {"agree": 3, "disagree": 0}}, "rev-vdW-DF2 against r²SCAN+rVV10": {"on_each_member's_sign": {"agree": 3, "disagree": 0}, "on_each_pair's_order": {"agree": 3, "disagree": 0}, "mean_difference": 0.407, "mean_absolute_difference_as_percent_of_the_mean_size": 18.8, "mean_absolute_difference_in_changes_between_members_as_percent_of_their_mean_size": 6.2}, "RPBE-D3 against r²SCAN+rVV10": {"on_each_member's_sign": {"agree": 3, "disagree": 0}, "on_each_pair's_order": {"agree": 3, "disagree": 0}, "mean_difference": 0.673, "mean_absolute_difference_as_percent_of_the_mean_size": 31.2, "mean_absolute_difference_in_changes_between_members_as_percent_of_their_mean_size": 11.2}, "HSE06-D3 against r²SCAN+rVV10": {"on_each_member's_sign": {"agree": 3, "disagree": 0}, "on_each_pair's_order": {"agree": 3, "disagree": 0}, "mean_difference": -0.0267, "mean_absolute_difference_as_percent_of_the_mean_size": 3.4, "mean_absolute_difference_in_changes_between_members_as_percent_of_their_mean_size": 12.4}, "ωB97M-V against r²SCAN+rVV10": {"on_each_member's_sign": {"agree": 3, "disagree": 0}, "on_each_pair's_order": {"agree": 3, "disagree": 0}, "mean_difference": 0.08, "mean_absolute_difference_as_percent_of_the_mean_size": 3.7, "mean_absolute_difference_in_changes_between_members_as_percent_of_their_mean_size": 11.2}}}]}